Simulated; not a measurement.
{"property": "local vibrational modes of a defect", "host": "wurtzite ZnO", "formula": "ZnO", "defect": "N on a site of O paired with S on a site of O", "symbol": "N_O–S_O", "charge": "+2", "space_group_of_the_host": "P6_3mc", "series": ["Local modes of N on a site of O paired with another defect, in wurtzite ZnO", "Local modes of N_O–S_O in wurtzite ZnO, by charge", "Local modes of N_O–S_O(+2) across hosts"], "method": "Every value is calculated by DFT, and not measured, in the plane-wave PAW program VASP 6.6.1, and is in the meta-GGA r²SCAN unless it's under another method's name. The cell has 72 sites, on the lattice of r²SCAN in our DFT code, with one mean-value k-point, a cutoff of 500 eV and the PAW files N_GW_new, O_GW_new, S_GW and Zn_GW. Its charge has a uniform background, and its forces no correction for that. Each run began with a rough one in PBEsol, from neutral atoms, whose mismatch in charge can set off a BRMIX warning there. The form and spin that it starts from were the lowest at this charge in HSE06, in a search of many sites, shapes and spins in our DFT code, on an earlier build, in which this charge is stable for some Fermi levels. That leaves out states whose carrier spreads into the host's bands. Such a search misses a lower form in about 4% of cases. r²SCAN relaxed that start, and moved each light atom (N#2 and S#1) by ±0.02 Å along three axes. The other force constants began as the perfect supercell's in r²SCAN, with guessed springs for new bonds. Those that a local mode needs were then calculated, by further moves along it, until at least 95% of it lay along calculated moves. That analysis is by our own code. To compare methods, the screened hybrid HSE06 and the GGAs PBEsol and RPBE were each set to relax the defect in that cell, and to move it there along the highest of those modes, up to three (only the highest of a degenerate set), allowing for a small change in their shape. All keep that one lattice. Each method's own would change its values. There is no dispersion term, spin–orbit coupling, temperature or zero-point expansion of the lattice.", "lab_check": "For modes of heavier atoms, r²SCAN passed a check against 45 measured lines in semiconductors, with none in an oxide. It found no mode for one. Its harmonic values of the rest were 2.0% off on average and 9% at worst, and its changes between defects in one host were 8% off, with the right sign in 269 of the 270 that were over 3%. HSE06 was about 2% off, and PBEsol and RPBE 3 to 4% too low. Over both H and heavier atoms, 45 isotope shifts were 4.6% off. Most of the measured lines were read in abstracts, reviews and tables, and no mode in a gap of the host's bands was among them.", "known_error": "In 95 defects in oxides, nitrides and other crystals with wide gaps, a cell of about twice this size changed local modes by 0.5% on average and 2.6% at most, but for one that relaxed otherwise. A 2×2×2 k-mesh changed those of about 120 defects by 0.2% on average and 3% at most. Harder PAW files at 950 eV changed 115 defects' modes by 0.5% on average and 7% at most. Moving every atom changed three defects' by at most 0.2%. A mode near a band's edge can count as local in one cell and not in another, and one can be missed if it's weakly localised, above all in a gap, or if it lies mostly on a displaced neighbour. Under 1,000 cm⁻¹ HSE06's values, which come from its forces, are now and then rough. ", "definitions": "A local mode here lies outside the perfect crystal's phonon bands (over 1% above their top, or in a gap and 2.5% clear of them), and has at least 30% of its kinetic energy on the light atoms and their neighbours. The defect's other atoms may have modes of their own, which are given apart, and only where they were calculated and lie over 2% above the bands. The point group is that of the atoms within about 3 Å of the defect, to 0.05 Å. Modes that it makes degenerate are given as one, at their mean, since the cell's shape and its k-points can split them, and can lower the point group too. Wavenumbers are harmonic unless they're called anharmonic, and are for each element's commonest isotope. Whether a mode shows in infrared absorption or Raman scattering isn't calculated. A light atom's force constants and own wavenumbers are with every other atom held, along its three principal axes, and aren't lines of a spectrum. Its quartiles are those of the wavenumbers among which its kinetic energy along that axis is shared once all atoms move. Inside the host's bands these are rough, since they rest mostly on the perfect crystal's force constants, and are no sharp lines. A small v is a vacancy.", "notes": ["In the search this charge was not stable in r²SCAN, so it may not occur in equilibrium.", "RPBE has no values, as by our test it relaxed to another structure, or put the unpaired electrons elsewhere."], "structure_in_r²SCAN": {"shape": "One S lies 0.68 Å from a 4-fold site of O, with 1 N at 1.70 Å and 4 Zn at 2.30 to 2.89 Å. One N lies 0.92 Å from a 4-fold site of O, with 1 S at 1.70 Å and 3 Zn at 2.02 to 2.07 Å. Those two atoms are 1.70 Å apart.", "point_group": "C1", "atoms_Å": {"S#1": "0.000 0.000 0.000", "N#2": "-0.851 -1.472 -0.003", "Zn#3": "-2.724 -1.278 0.733", "Zn#4": "0.789 -2.005 1.067", "Zn#5": "-1.030 -2.264 -1.903", "Zn#6": "-1.448 1.561 0.866", "Zn#7": "0.500 0.436 -2.251"}, "largest_force_left_eV/Å": 0.01}, "electrons_in_r²SCAN": {"net_spin_μB": 1, "moments_in_the_atoms'_spheres_μB": {"S#1": 0.18, "N#2": 0.31}, "least_gap_within_one_spin_at_the_k_point_eV": 0.47, "energies_of_other_net_spins_above_it_unrelaxed_eV": {"3 μB": 2.22}}, "top_of_the_host's_phonon_bands_in_r²SCAN": "584 cm⁻¹, from the force constants of a perfect cell of 140 sites. Those lack the long-range field of the longest longitudinal optical waves, which may lie higher, or in a gap. Without that field a gap among the optical bands can also close, and a mode in it then isn't listed.", "local_modes": [{"r²SCAN_wavenumber_cm⁻¹": 723, "degeneracy": 1, "lies": "24% above the host's phonon bands", "motion": "It's shared by S#1 and N#2.", "shares_of_its_kinetic_energy": {"N#2": 0.71, "S#1": 0.28}, "moves_for_a_longest_of_1": {"S#1": "0.16 0.38 -0.02", "N#2": "-0.63 -0.77 -0.03"}, "changes_of_bonds_with_those_moves": {"S#1–N#2": 1.4, "N#2–Zn#3": -0.51, "N#2–Zn#4": 0.36, "N#2–Zn#5": -0.38, "S#1–Zn#6": -0.16, "S#1–Zn#7": -0.12, "S#1–Zn#4": 0.31}, "direction_of_N#2's_move": "88° from the c axis", "isotopes_in_r²SCAN": [{"change": "¹⁵N in place of ¹⁴N at N#2", "wavenumber_cm⁻¹": 706, "shift_cm⁻¹": -17.2}, {"change": "³⁴S in place of ³²S at S#1", "wavenumber_cm⁻¹": 717, "shift_cm⁻¹": -5.9}], "by_method_cm⁻¹": {"r²SCAN": 723, "HSE06": 816, "PBEsol": 711}, "methods'_range_as_%_of_their_mean": 14.1}, {"r²SCAN_wavenumber_cm⁻¹": 369, "degeneracy": 1, "lies": "in the gap between the host's phonon bands, from 269 to 379 cm⁻¹", "motion": "It's shared by S#1 and N#2.", "shares_of_its_kinetic_energy": {"N#2": 0.37, "S#1": 0.14, "Zn#4": 0.04}, "moves_for_a_longest_of_1": {"S#1": "-0.17 0.08 0.35", "N#2": "-0.34 0.33 -0.88", "Zn#4": "0.10 -0.07 0.09", "Zn#5": "-0.02 -0.03 0.06", "Zn#6": "0.04 -0.04 -0.06", "Zn#7": "-0.01 -0.02 -0.07"}, "changes_of_bonds_with_those_moves": {"S#1–N#2": -0.13, "N#2–Zn#4": 0.97, "N#2–Zn#5": -0.76, "S#1–Zn#6": -0.37, "S#1–Zn#7": 0.42}, "direction_of_N#2's_move": "28° from the c axis", "isotopes_in_r²SCAN": [{"change": "¹⁵N in place of ¹⁴N at N#2", "wavenumber_cm⁻¹": 364, "shift_cm⁻¹": -5.0}, {"change": "³⁴S in place of ³²S at S#1", "wavenumber_cm⁻¹": 368, "shift_cm⁻¹": -1.4}], "by_method_cm⁻¹": {"r²SCAN": 369, "HSE06": 373, "PBEsol": 371}, "methods'_range_as_%_of_their_mean": 1.0}, {"r²SCAN_wavenumber_cm⁻¹": 315, "degeneracy": 1, "lies": "in the gap between the host's phonon bands, from 269 to 379 cm⁻¹", "motion": "It mainly stretches Zn#6–S#1.", "shares_of_its_kinetic_energy": {"S#1": 0.63, "Zn#6": 0.12, "N#2": 0.11}, "moves_for_a_longest_of_1": {"S#1": "0.78 -0.51 -0.35", "N#2": "-0.09 -0.11 -0.61", "Zn#3": "-0.11 -0.04 0.02", "Zn#5": "-0.03 0.06 0.08", "Zn#6": "-0.22 0.20 0.08", "Zn#7": "-0.05 0.02 0.07"}, "changes_of_bonds_with_those_moves": {"N#2–Zn#3": 0.26, "N#2–Zn#4": 0.35, "N#2–Zn#5": -0.71, "S#1–Zn#6": 1.28, "S#1–Zn#7": -0.48, "S#1–Zn#4": -0.55}, "direction_of_S#1's_move": "69° from the c axis", "isotopes_in_r²SCAN": [{"change": "¹⁵N in place of ¹⁴N at N#2", "wavenumber_cm⁻¹": 314, "shift_cm⁻¹": -1.3}, {"change": "³⁴S in place of ³²S at S#1", "wavenumber_cm⁻¹": 309, "shift_cm⁻¹": -6.0}], "by_method_cm⁻¹": {"r²SCAN": 315, "HSE06": 309, "PBEsol": 318}, "methods'_range_as_%_of_their_mean": 2.8}, {"r²SCAN_wavenumber_cm⁻¹": 280, "degeneracy": 1, "lies": "in the gap between the host's phonon bands, from 269 to 379 cm⁻¹", "motion": "S#1 moves to and fro between Zn#7 and Zn#4, lengthening one distance as it shortens the other: an asymmetric stretch.", "shares_of_its_kinetic_energy": {"S#1": 0.39, "Zn#4": 0.12, "Zn#3": 0.07, "Zn#7": 0.05, "N#2": 0.04, "Zn#5": 0.03}, "moves_for_a_longest_of_1": {"S#1": "-0.13 0.56 -0.82", "N#2": "0.29 0.42 -0.02", "Zn#3": "-0.27 -0.11 -0.04", "Zn#4": "0.26 -0.22 0.19", "Zn#5": "-0.14 -0.09 -0.07", "Zn#6": "0.07 -0.03 0.01", "Zn#7": "-0.11 0.03 0.24"}, "changes_of_bonds_with_those_moves": {"N#2–Zn#3": 0.46, "N#2–Zn#4": 0.26, "N#2–Zn#5": 0.28, "S#1–Zn#6": -0.21, "S#1–Zn#7": -1.11, "S#1–Zn#4": 1.22}, "direction_of_S#1's_move": "35° from the c axis", "isotopes_in_r²SCAN": [{"change": "¹⁵N in place of ¹⁴N at N#2", "wavenumber_cm⁻¹": 280, "shift_cm⁻¹": -0.4}, {"change": "³⁴S in place of ³²S at S#1", "wavenumber_cm⁻¹": 277, "shift_cm⁻¹": -2.8}]}], "light_atoms_in_r²SCAN": [{"atom": "N#2", "neighbours_Å": {"S#1": 1.7, "Zn#3": 2.021, "Zn#4": 2.029, "Zn#5": 2.067}, "principal_axes": [{"axis": "-0.68 -0.73 -0.01", "force_constant_eV/Å²": 19.8, "own_wavenumber_cm⁻¹": 620, "quartiles_cm⁻¹": [280, 720, 720]}, {"axis": "-0.69 0.63 0.36", "force_constant_eV/Å²": 11.7, "own_wavenumber_cm⁻¹": 476, "quartiles_cm⁻¹": [460, 500, 530]}, {"axis": "0.26 -0.26 0.93", "force_constant_eV/Å²": 7.78, "own_wavenumber_cm⁻¹": 389, "quartiles_cm⁻¹": [370, 370, 430]}]}, {"atom": "S#1", "neighbours_Å": {"N#2": 1.7, "Zn#6": 2.298, "Zn#7": 2.347, "Zn#4": 2.405}, "principal_axes": [{"axis": "0.28 0.96 -0.06", "force_constant_eV/Å²": 21.1, "own_wavenumber_cm⁻¹": 423, "quartiles_cm⁻¹": [170, 250, 720]}, {"axis": "0.73 -0.25 -0.64", "force_constant_eV/Å²": 11.6, "own_wavenumber_cm⁻¹": 314, "quartiles_cm⁻¹": [310, 310, 310]}, {"axis": "0.62 -0.13 0.77", "force_constant_eV/Å²": 6.95, "own_wavenumber_cm⁻¹": 243, "quartiles_cm⁻¹": [170, 250, 280]}]}], "bonds_by_method_Å": {"S#1–N#2": {"r²SCAN": 1.7, "HSE06": 1.665, "PBEsol": 1.709}}, "host_crystal": {"primitive_cell_Å": ["3.2354 0.0000 0.0000", "-1.6177 2.8020 0.0000", "0.0000 0.0000 5.2115"], "supercell_matrices": {"72 sites": [[-1, -3, -1], [1, 3, -1], [3, 0, -1]]}}, "run_times": ["r²SCAN relaxation, force constants and local modes, in VASP, in the small cell (72 atoms): 9,120 s on 16 vCPUs (Intel Xeon).", "HSE06 relaxation and displacements, in VASP, in the small cell (72 atoms): 8,982 s on 32 vCPUs (AMD EPYC).", "PBEsol relaxation and displacements, in VASP, in the small cell (72 atoms): 1,162 s on 16 vCPUs (AMD EPYC).", "RPBE relaxation and displacements, in VASP, in the small cell (72 atoms): 1,617 s on 16 vCPUs (AMD EPYC).", "r²SCAN single point at another spin, in VASP, in the small cell (72 atoms): 410 s on 16 vCPUs (AMD EPYC)."]}